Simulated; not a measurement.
{"title": "Ordered monolayers of R–SO₃H (R = octyl) on bare Al(111)", "method": "Plane-wave PAW DFT in VASP 6.6.1, at 0 K with no vibrations. rev-vdW-DF2 relaxed the structures, and r²SCAN+rVV10, optB88-vdW and BEEF-vdW are single points on those. The three vdW-DFs use VASP's recommended PAW datasets at 500 eV, and r²SCAN+rVV10 harder ones at 600 eV. The single points have real-space projectors, a dipole correction and on a metal a finer mesh of k-points than the relaxations. Smearing is Gaussian, of 0.15 eV on a metal and otherwise 0.03, and energies are extrapolated to none. At each density, rigid molecules with extended chains were packed from random starts, the learned potential PET-MAD-S with D3 relaxed and varied the best of those, and DFT relaxed the lowest few. The free molecule is the lowest of up to four conformers, with its chain extended.", "known_errors": "This kind of calculation missed our marks against measured monolayers, each of which was compared at its measured density, or else at the one with the lowest energy per molecule. For 33 layers the change of work function was off by 0.5 to 0.6 eV (69 to 87%, by the functional), mostly too negative, which is about as poor as guessing one value. Only 8 of those were measured from a clean face, and there rev-vdW-DF2 was off by 0.4 eV (56%). The tilts of 22 were off by 23° (109%), mostly too large. The thicknesses of 13 were off by 18%, and the densities of 18 by 19%, both mostly too small. The energies are unchecked. A second, harder search of 55 random layers found a packing over 0.1 eV lower for 3 of them, by up to 0.3 eV (16%). It moved their changes of work function, which depend strongly on the packing, by about 0.14 eV (12%) on average, and by up to 1.6 eV. Finer k-points moved 16 layers' energies by at most 0.02 eV (0.3% on average). The layer is a perfect crystal with at most three molecules in its cell, on a flat face. So small a cell can space the heads unevenly, which overstates a layer's crowding. A real layer has disordered chains, domains and pinholes, and may rebuild the face, as thiolates do on Cu, Ag and Au by binding adatoms. The search started from the stated form of the head, with acidic protons free to move, so another form may be lower. No barrier to forming the layer, or to its falling apart, was calculated. The energies leave out the entropy that a gas loses on binding, and any solvent, so they don't by themselves say which density forms. ", "face": {"name": "bare Al(111)", "made": "The slab was cut from the bulk crystal, with 4 atomic layers. The lowest 2 are held at the bulk's places. It keeps the lattice constants of r²SCAN+rVV10, and was relaxed again in each layer's own cell.", "known_error": "This slab is thin: in single points with six more planes, three layers bound 0.05 to 0.14 eV (3 to 4%) more weakly, and their changes of work function were up to 0.1 eV (8%) more negative."}, "molecule": {"formula": "C₈H₁₈O₃S", "smiles": "OS(=O)(=O)CCCCCCCC", "R": "octyl"}, "equation": "R–SO₃H → RSO₃* + ½ H₂", "notation": "* marks what is on the face, and a negative energy is downhill from the clean face and the gas. A tilt is from the face's normal, and the thickness runs from the clean face's highest atom to each molecule's highest, both other than H, and is averaged over the cell's molecules. The change of work function is that of the vacuum level over the face, against that under the slab.", "layers": [{"molecules_per_nm²": 4.84, "area_per_molecule_Å²": 20.7, "molecules_in_the_cell": 1, "k_points": "10×10", "energy_of_the_equation_per_molecule_eV": {"rev-vdW-DF2": -2.6, "r²SCAN+rVV10": -2.65, "optB88-vdW": -3.04, "BEEF-vdW": -2.21}, "energy_per_area_in_rev-vdW-DF2_eV_per_nm²": -12.6, "change_of_work_function_eV": {"rev-vdW-DF2": -1.96, "r²SCAN+rVV10": -2.09, "optB88-vdW": -1.92, "BEEF-vdW": -1.87}, "work_function_of_the_clean_slab_eV": {"rev-vdW-DF2": 4.32, "r²SCAN+rVV10": 4.21, "optB88-vdW": 4.26, "BEEF-vdW": 4.32}, "tilt_of_each_tail_degrees": [35], "thickness_Å": 11.5, "gauche_bonds_within_the_cell's_tails": 0, "each_molecule's_bonds_to_the_face_Å": ["O–Al 1.97, O–Al 1.99"], "packings_relaxed_with_the_potential": 61, "DFT's_other_packings_above_it_eV_per_molecule": [0.0, 0.0]}, {"molecules_per_nm²": 4.15, "area_per_molecule_Å²": 24.1, "molecules_in_the_cell": 2, "k_points": "4×9", "energy_of_the_equation_per_molecule_eV": {"rev-vdW-DF2": -2.75, "r²SCAN+rVV10": -2.75, "optB88-vdW": -3.19, "BEEF-vdW": -2.51}, "energy_per_area_in_rev-vdW-DF2_eV_per_nm²": -11.4, "change_of_work_function_eV": {"rev-vdW-DF2": -0.84, "r²SCAN+rVV10": -0.93, "optB88-vdW": -0.8, "BEEF-vdW": -0.75}, "work_function_of_the_clean_slab_eV": {"rev-vdW-DF2": 4.23, "r²SCAN+rVV10": 4.15, "optB88-vdW": 4.21, "BEEF-vdW": 4.27}, "tilt_of_each_tail_degrees": [31, 43], "thickness_Å": 11.2, "gauche_bonds_within_the_cell's_tails": 0, "each_molecule's_bonds_to_the_face_Å": ["O–Al 1.94, O–Al 1.95", "O–Al 1.94, O–Al 1.96"], "packings_relaxed_with_the_potential": 80, "DFT's_other_packings_above_it_eV_per_molecule": [0.09, 0.31]}, {"molecules_per_nm²": 3.63, "area_per_molecule_Å²": 27.6, "molecules_in_the_cell": 1, "k_points": "8×8", "energy_of_the_equation_per_molecule_eV": {"rev-vdW-DF2": -2.75, "r²SCAN+rVV10": -2.75, "optB88-vdW": -3.16, "BEEF-vdW": -2.59}, "energy_per_area_in_rev-vdW-DF2_eV_per_nm²": -10.0, "change_of_work_function_eV": {"rev-vdW-DF2": -0.84, "r²SCAN+rVV10": -0.91, "optB88-vdW": -0.8, "BEEF-vdW": -0.75}, "work_function_of_the_clean_slab_eV": {"rev-vdW-DF2": 4.27, "r²SCAN+rVV10": 4.17, "optB88-vdW": 4.23, "BEEF-vdW": 4.28}, "tilt_of_each_tail_degrees": [44], "thickness_Å": 10.4, "gauche_bonds_within_the_cell's_tails": 0, "each_molecule's_bonds_to_the_face_Å": ["O–Al 1.94, O–Al 1.94"], "packings_relaxed_with_the_potential": 77, "DFT's_other_packings_above_it_eV_per_molecule": [0.16, 0.16]}], "between_the_densities": {"molecules_per_nm²_with_the_lowest_energy_per_molecule": {"rev-vdW-DF2": 4.15, "r²SCAN+rVV10": 3.63, "optB88-vdW": 4.15, "BEEF-vdW": 3.63}, "one_density_is_within_0.05_eV_of_the_lowest_in_every_method": true, "energy_of_each_added_molecule_eV": {"from 3.63 to 4.15 per nm²": {"rev-vdW-DF2": -2.8, "r²SCAN+rVV10": -2.7, "optB88-vdW": -3.3, "BEEF-vdW": -2.0}, "from 4.15 to 4.84 per nm²": {"rev-vdW-DF2": -1.7, "r²SCAN+rVV10": -2.1, "optB88-vdW": -2.2, "BEEF-vdW": -0.4}}, "note": "An added molecule's energy is a small difference between two layers, which magnifies their errors several times."}, "structure_of_one_layer": {"molecules_per_nm²": 4.84, "cell_Å": [[-4.23, -2.442, 0.0], [0.0, -4.885, 0.0], [0.0, 0.0, 42.0]], "atoms_Å": ["Al -2.82 -3.26 1.00 held", "Al -1.41 -4.07 3.30 held", "Al 0.00 -0.04 5.70", "Al -2.82 -3.28 8.22", "Al -1.41 -0.81 1.00 held", "Al 0.00 -1.63 3.30 held", "Al -2.79 -4.87 5.70", "Al -1.39 -0.81 8.25", "Al 0.00 -3.26 1.00 held", "Al -2.82 -1.63 3.30 held", "Al -1.44 -2.42 5.73", "Al 0.00 -3.26 7.92", "O 2.73 -3.43 10.23", "S 1.66 -4.25 10.89", "O 0.42 -3.53 11.08", "O 1.49 -5.55 10.17", "C 2.29 -4.68 12.50", "C 1.31 -5.59 13.24", "C 1.85 -6.02 14.60", "C 0.90 -6.96 15.34", "C 1.41 -7.39 16.71", "C 0.46 -8.32 17.47", "C 0.99 -8.74 18.84", "C 0.03 -9.65 19.60", "H 3.26 -5.17 12.32", "H 2.45 -3.72 13.02", "H 1.11 -6.48 12.61", "H 0.35 -5.07 13.37", "H 2.06 -5.13 15.23", "H 2.83 -6.53 14.47", "H 0.70 -7.85 14.72", "H -0.08 -6.45 15.46", "H 1.61 -6.49 17.33", "H 2.39 -7.89 16.59", "H -0.52 -7.82 17.59", "H 0.27 -9.22 16.85", "H 1.96 -9.25 18.71", "H 1.20 -7.84 19.44", "H 0.45 -9.96 20.57", "H -0.93 -9.14 19.80", "H -0.19 -10.56 19.02"]}, "run_times": ["rev-vdW-DF2 relaxation of a molecule in VASP, with the learned potential PET-MAD-S choosing the steps, 2 runs (30 atoms): 287 to 395 s each on 32 vCPUs (AMD EPYC).", "single points of a molecule in VASP, in rev-vdW-DF2, optB88-vdW, BEEF-vdW (30 atoms): 355 s on 32 vCPUs (AMD EPYC).", "single points of a molecule in VASP, in r²SCAN+rVV10 (30 atoms): 346 s on 32 vCPUs (AMD EPYC).", "rev-vdW-DF2 relaxation of a molecule in VASP, with the learned potential PET-MAD-S choosing the steps (2 atoms): 160 s on 8 vCPUs (AMD EPYC).", "single points of a molecule in VASP, in rev-vdW-DF2, optB88-vdW, BEEF-vdW (2 atoms): 206 s on 8 vCPUs (AMD EPYC).", "single points of a molecule in VASP, in r²SCAN+rVV10 (2 atoms): 183 s on 8 vCPUs (AMD EPYC).", "search over packings with the learned potential PET-MAD-S and D3, 2 runs (41 to 45 atoms): 183 to 190 s each on 16 vCPUs (AMD EPYC).", "rev-vdW-DF2 relaxation in VASP, with the learned potential PET-MAD-S choosing the steps, 13 runs (12 to 45 atoms): 398 to 2,361 s each on 16 vCPUs (AMD EPYC).", "single points in VASP, in rev-vdW-DF2, optB88-vdW, BEEF-vdW, 7 runs (12 to 45 atoms): 534 to 1,653 s each on 16 vCPUs (AMD EPYC, Intel Xeon).", "single points in VASP, in r²SCAN+rVV10, 6 runs (12 to 86 atoms): 706 to 1,979 s each on 32 vCPUs (AMD EPYC, Intel Xeon).", "single points in VASP, in rev-vdW-DF2, with spin, 2 runs (41 to 45 atoms): 452 to 639 s each on 16 vCPUs (AMD EPYC).", "search over packings with the learned potential PET-MAD-S and D3 (86 atoms): 579 s on 32 vCPUs (AMD EPYC).", "rev-vdW-DF2 relaxation in VASP, with the learned potential PET-MAD-S choosing the steps, 3 runs (86 atoms): 2,444 to 3,413 s each on 32 vCPUs (AMD EPYC, Intel Xeon).", "single points in VASP, in rev-vdW-DF2, optB88-vdW, BEEF-vdW (86 atoms): 1,554 s on 32 vCPUs (AMD EPYC).", "single points in VASP, in rev-vdW-DF2, with spin (86 atoms): 968 s on 32 vCPUs (AMD EPYC)."]}